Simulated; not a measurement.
{"series": "The cleavage of hcp crystals on (0 0 0 1), with Au on their sites, 1 in 4 cells", "what_changes": "the crystal", "about": "These values are gathered from the members' own records, and the series may have further members that aren't given here. A pair of members is compared in the methods that have both. The methods disagree on it if two put it in opposite orders, each by more than any stated margin, and it's otherwise too close to tell if one is within that margin. Signs are counted likewise. A percentage is null where the mean size is within the margin. Agreement between methods doesn't show that they're right.", "quantities": [{"quantity": "the change in the relaxed work of separation, in eV for each guest", "methods_and_checks": [{"for": ["Co"], "about": "The work of separation is the energy to part the crystal at a cut, per unit area, and so is the sum of the two new faces' energies. The rigid one moves the two sides apart with no atom relaxed, and the traction is its slope with the opening. The relaxed work's change for each guest is the guest's energy on the new face less that in the crystal, which is the segregation energy in Rice and Wang's theory of embrittlement. A negative one weakens the crystal. The number of guests is fixed, as in a fast fracture, and every cell is neutral. PBEsol relaxed a member in VASP 6.6.1 (a patched build), and any other functional is a single point on its structures, strained to its own lattice but for HSE06 and r²SCAN+rVV10. On the cases calculated so far, the main method missed its check against published measurements, most of them taken from abstracts or at second hand: against solutes' measured enthalpies of segregation to elements' surfaces, the sign was right in 63 of 69. The size was off by 85% (0.33 eV) at the median of 30, and typically 1.7 times the measured one, and the order was right in 87% of the pairs whose measurements differ by over 30%."}, {"for": ["Ru"], "about": "The work of separation is the energy to part the crystal at a cut, per unit area, and so is the sum of the two new faces' energies. The rigid one moves the two sides apart with no atom relaxed, and the traction is its slope with the opening. The relaxed work's change for each guest is the guest's energy on the new face less that in the crystal, which is the segregation energy in Rice and Wang's theory of embrittlement. A negative one weakens the crystal. The number of guests is fixed, as in a fast fracture, and every cell is neutral. r²SCAN relaxed a member in VASP 6.6.1 (a patched build), and any other functional is a single point on its structures, strained to its own lattice but for HSE06 and r²SCAN+rVV10. On the cases calculated so far, the main method missed its check against published measurements, most of them taken from abstracts or at second hand: against solutes' measured enthalpies of segregation to elements' surfaces, the sign was right in 63 of 69. The size was off by 85% (0.33 eV) at the median of 30, and typically 1.7 times the measured one, and the order was right in 87% of the pairs whose measurements differ by over 30%."}], "members": [{"member": "Co", "PBEsol": -1.28, "r2SCAN": -1.25, "RPBE": -1.25, "r2SCAN+rVV10": -1.22}, {"member": "Ru", "r2SCAN": -1.73, "PBEsol": -1.69, "RPBE": -1.67, "r2SCAN+rVV10": -1.71}], "agreement": {"margin": 0.03, "all methods": {"on_each_member's_sign": {"agree": 2, "disagree": 0}, "on_each_pair's_order": {"agree": 1, "disagree": 0}}, "r2SCAN against PBEsol": {"on_each_member's_sign": {"agree": 2, "disagree": 0}, "on_each_pair's_order": {"agree": 1, "disagree": 0}, "mean_difference": -0.005, "mean_absolute_difference_as_percent_of_the_mean_size": 2.4, "mean_absolute_difference_in_changes_between_members_as_percent_of_their_mean_size": 17.1}, "RPBE against PBEsol": {"on_each_member's_sign": {"agree": 2, "disagree": 0}, "on_each_pair's_order": {"agree": 1, "disagree": 0}, "mean_difference": 0.025, "mean_absolute_difference_as_percent_of_the_mean_size": 1.7, "mean_absolute_difference_in_changes_between_members_as_percent_of_their_mean_size": 2.4}, "r2SCAN+rVV10 against PBEsol": {"on_each_member's_sign": {"agree": 2, "disagree": 0}, "on_each_pair's_order": {"agree": 1, "disagree": 0}, "mean_difference": 0.02, "mean_absolute_difference_as_percent_of_the_mean_size": 2.7, "mean_absolute_difference_in_changes_between_members_as_percent_of_their_mean_size": 19.5}}}, {"quantity": "the change in the peak of the rigid traction, in per cent", "methods_and_checks": [{"for": ["Co"], "about": "The work of separation is the energy to part the crystal at a cut, per unit area, and so is the sum of the two new faces' energies. The rigid one moves the two sides apart with no atom relaxed, and the traction is its slope with the opening. The relaxed work's change for each guest is the guest's energy on the new face less that in the crystal, which is the segregation energy in Rice and Wang's theory of embrittlement. A negative one weakens the crystal. The number of guests is fixed, as in a fast fracture, and every cell is neutral. PBEsol relaxed a member in VASP 6.6.1 (a patched build), and any other functional is a single point on its structures, strained to its own lattice but for HSE06 and r²SCAN+rVV10. On the cases calculated so far, the main method missed its check against published measurements, most of them taken from abstracts or at second hand: against solutes' measured enthalpies of segregation to elements' surfaces, the sign was right in 63 of 69. The size was off by 85% (0.33 eV) at the median of 30, and typically 1.7 times the measured one, and the order was right in 87% of the pairs whose measurements differ by over 30%."}, {"for": ["Ru"], "about": "The work of separation is the energy to part the crystal at a cut, per unit area, and so is the sum of the two new faces' energies. The rigid one moves the two sides apart with no atom relaxed, and the traction is its slope with the opening. The relaxed work's change for each guest is the guest's energy on the new face less that in the crystal, which is the segregation energy in Rice and Wang's theory of embrittlement. A negative one weakens the crystal. The number of guests is fixed, as in a fast fracture, and every cell is neutral. r²SCAN relaxed a member in VASP 6.6.1 (a patched build), and any other functional is a single point on its structures, strained to its own lattice but for HSE06 and r²SCAN+rVV10. On the cases calculated so far, the main method missed its check against published measurements, most of them taken from abstracts or at second hand: against solutes' measured enthalpies of segregation to elements' surfaces, the sign was right in 63 of 69. The size was off by 85% (0.33 eV) at the median of 30, and typically 1.7 times the measured one, and the order was right in 87% of the pairs whose measurements differ by over 30%."}], "members": [{"member": "Co", "PBEsol": -11.1, "r2SCAN": -15.6, "RPBE": -12.9, "r2SCAN+rVV10": -14.3}, {"member": "Ru", "r2SCAN": -14.3, "PBEsol": -12.6, "RPBE": -14.9, "r2SCAN+rVV10": -13.3}], "agreement": {"margin": 1.0, "all methods": {"on_each_member's_sign": {"agree": 2, "disagree": 0}, "on_each_pair's_order": {"agree": 0, "disagree": 1}}, "r2SCAN against PBEsol": {"on_each_member's_sign": {"agree": 2, "disagree": 0}, "on_each_pair's_order": {"agree": 0, "disagree": 1}, "mean_difference": -3.1, "mean_absolute_difference_as_percent_of_the_mean_size": 26.2, "mean_absolute_difference_in_changes_between_members_as_percent_of_their_mean_size": 186.7}, "RPBE against PBEsol": {"on_each_member's_sign": {"agree": 2, "disagree": 0}, "on_each_pair's_order": {"agree": 1, "disagree": 0}, "mean_difference": -2.05, "mean_absolute_difference_as_percent_of_the_mean_size": 17.3, "mean_absolute_difference_in_changes_between_members_as_percent_of_their_mean_size": 33.3}, "r2SCAN+rVV10 against PBEsol": {"on_each_member's_sign": {"agree": 2, "disagree": 0}, "on_each_pair's_order": {"agree": 0, "disagree": 0, "too_close_to_tell": 1}, "mean_difference": -1.95, "mean_absolute_difference_as_percent_of_the_mean_size": 16.5, "mean_absolute_difference_in_changes_between_members_as_percent_of_their_mean_size": 166.7}}}]}